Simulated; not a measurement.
{"material": "Im-3 IrAs₃(100) on P4/nmm LaCuOSe(100)", "family": "junctions of semiconductors and insulators", "design": {"substrate": "LaCuOSe", "film": "IrAs3", "fit": 1}, "method": "One abrupt interface between two stoichiometric slabs in vacuum, at 0 K, with the film strained to the substrate. Indices are on the axes of each space group's standard setting. Each crystal was relaxed beforehand in r²SCAN+rVV10 in VASP. The learned potential PET-MAD ranked its faces and endings, and with D3 chose the arrangement, and but for magnetic metals and some other magnets set the film's thinning and inner displacements and each slab's far face, which DFT holds as they are. r²SCAN+rVV10 in our DFT code (PAW, 480 eV, dipole correction) relaxed up to 6 Å on each side of the interface, and the same atoms of each slab alone, for up to three pairs of endings. The values are those of the pair with the highest work of separation less the cost of its two cuts, which is the potential's less what the bare slabs gain in DFT. Band edges are those of the unstrained bulk crystals in HSE06, plus any spin–orbit shift from r²SCAN in VASP, lined up by the atoms' potentials in each slab's middle, and followed to the interface along any field there.", "check_against_measurements": {"summary": "The valence offsets were compared with published measurements on 103 pairs, whatever face was measured, and the conduction offsets on 40, many of them derived from measured gaps. They were 0.91 and 0.93 eV off (root mean square). Half of the valence offsets were within 0.38 eV, but 19 missed by over 1 eV, and the worst by 3.9 eV. Sorted afterwards, those with a face that is said to be made neutral by a partly filled plane, or with a warning of a field, did no better than predicting no change, and those with a gap of over 6 eV were about 1.2 eV off. The work and the dipole are unchecked. About a fifth of the library was added after this comparison: most of its magnets, ordered alloys and semimetals, every crystal of over 24 atoms, and those with Pr, Nd or a noble gas.", "properties": {"valence offset": {"bar": "missed, with a mean error in a change of 0.92 eV, against a bar of 0.35 and 1.76 for predicting no change", "least_change_taken_as_resolved": "0.95 eV"}, "conduction offset": {"bar": "missed, with a mean error in a change of 0.70 eV, against a bar of 0.35 and 1.42 for predicting no change", "least_change_taken_as_resolved": "0.95 eV"}}}, "warnings": ["Nothing tests how far the two crystals would react in time, or whether this interface could be grown. Other faces, endings or oxygen contents can give very different values."], "caution": "Some of these results are doubtful; see the notes after them.", "substrate": {"formula": "LaCuOSe", "space_group": "P4/nmm", "lattice_lengths_A": [4.043, 4.043, 8.748], "face": "(100)", "cells_in_the_ending": 1, "outer_planes_before_relaxing": "LaCuOSe, LaCuOSe at 2.0 Å", "on_the_relaxed_bare_face": "each element's outermost atom lies at a depth of 0.0 Å for Se, 0.0 Å for O, 0.2 Å for La and 0.7 Å for Cu", "hse06_gap_eV": 2.62, "r2scan_rvv10_gap_without_spin_orbit_coupling_eV": 1.82, "spin_orbit_coupling_included": true, "bare_ionisation_energy_eV": 4.31, "bare_electron_affinity_eV": 1.69}, "film": {"formula": "IrAs3", "space_group": "Im-3", "lattice_lengths_A": [8.492, 8.492, 8.492], "face": "(100)", "cells_in_the_ending": 1, "outer_planes_before_relaxing": "As₂, As₄ at 1.3 Å, Ir₄ at 2.1 Å, As₄ at 3.0 Å (the cut goes through a plane of As₄, and leaves it partly filled, with As₂)", "on_the_relaxed_bare_face": "each element's outermost atom lies at a depth of 0.0 Å for As and 1.6 Å for Ir", "note": "The lattice lengths are the unstrained crystal's, and the bare levels the strained film's.", "hse06_gap_eV": 0.73, "r2scan_rvv10_gap_without_spin_orbit_coupling_eV": 0.4, "spin_orbit_coupling_included": true, "bare_ionisation_energy_eV": 4.72, "bare_electron_affinity_eV": 3.99}, "fit": "1 cell of IrAs₃(100) on 2 of LaCuOSe(100), with [010] along [010], in 70.7 Å² and 168 atoms; the film is strained by +3.0% and −4.8% in the plane and +0.7% along its normal", "values": {"valence_offset_eV": 0.96, "conduction_offset_eV": -0.94, "work_of_separation_J_per_m2": 0.8, "shortest_distance_across_A": 1.9, "interface_dipole_eV": 1.37, "alignment": "straddling (type I), with the lower conduction edge in IrAs₃ and the higher valence edge in IrAs₃"}, "standard_errors": {}, "definitions": {"valence_offset_eV": "The film's valence edge less the substrate's.", "conduction_offset_eV": "The film's conduction edge less the substrate's.", "work_of_separation_J_per_m2": "The energy to part the interface into two relaxed slabs, with the film still strained.", "shortest_distance_across_A": "The shortest distance between an atom of the substrate and one of the film.", "interface_dipole_eV": "How far joining raises the film's levels against the substrate's, from where a common vacuum level puts them."}, "search": ["the learned potential PET-MAD, with D3's dispersion, relaxed 32 placings, and has a work of separation of 0.88 J/m² for this one", "LaCuOSe ends, before relaxing and in one cell of its face, in LaCuOSe, LaCuOSe at 2.0 Å", "IrAs₃ ends, before relaxing and in one cell of its face, in As₂, As₄ at 1.3 Å, Ir₄ at 2.1 Å, As₄ at 3.0 Å (the cut goes through a plane of As₄, and leaves it partly filled, with As₂)"], "other_endings": [], "bonding": "shortest distance across 1.90 Å (As–O, the film's atom first); contacts within 1.17 times their covalent radii and 0.7 Å of both atoms' shortest: As–O 1.4 per nm² at 1.90 Å, As–Cu 2.8 per nm² at 2.33–2.40 Å, As–Se 1.4 per nm² at 2.45 Å, As–La 2.8 per nm² at 3.22–3.29 Å", "structure": {"cell_A": [[8.085, 0.0, 0.0], [0.0, 8.748, 0.0], [0.0, 0.0, 56.0]], "symbols": "La Cu O Se La Cu O Se La Cu O Se La Cu O Se La Cu O Se La Cu O Se La Cu O Se La Cu O Se La Cu O Se La Cu O Se La Cu O Se La Cu O Se La Cu O Se La Cu O Se La Cu O Se La Cu O Se La Cu O Se La Cu O Se As As As As As As Ir Ir Ir Ir As As As As As As As As As As As As Ir Ir Ir Ir As As As As As As As As As As As As Ir Ir Ir Ir As As As As As As As As As As As As Ir Ir Ir Ir As As As As As As As As As As As As Ir Ir Ir Ir As As As As As As As As As As As As Ir Ir Ir Ir As As As As As As", "substrate_atoms": 72, "positions_from_the_learned_potential_A": [[2.02, 2.94, 6.75], [0.01, 8.45, 7.1], [0.0, 3.96, 6.57], [2.03, 7.38, 6.5], [0.0, 5.52, 8.43], [2.03, 8.58, 8.69], [2.02, 4.32, 8.53], [0.01, 1.45, 8.74], [2.02, 3.16, 10.66], [0.0, 8.65, 10.68], [0.0, 4.39, 10.58], [2.02, 7.19, 10.66], [0.0, 5.61, 12.65], [2.02, 0.0, 12.65], [2.02, 4.37, 12.65], [0.0, 1.47, 12.65], [2.02, 3.14, 14.67], [0.0, 0.0, 14.67], [0.0, 4.37, 14.67], [2.02, 7.28, 14.67], [0.0, 5.61, 16.69], [2.02, 0.0, 16.69], [2.02, 4.37, 16.69], [0.0, 1.47, 16.69], [2.03, 3.17, 18.7], [8.07, 8.62, 18.62], [8.08, 4.39, 18.77], [2.03, 7.2, 18.68], [8.07, 5.47, 20.92], [2.0, 8.74, 20.59], [2.08, 4.29, 20.85], [8.07, 1.44, 20.52], [1.99, 2.86, 22.71], [7.77, 0.02, 22.35], [8.07, 3.83, 22.58], [2.26, 7.37, 22.55], [6.07, 2.94, 6.75], [4.05, 8.45, 7.1], [4.04, 3.96, 6.57], [6.07, 7.38, 6.5], [4.04, 5.52, 8.43], [6.07, 8.58, 8.69], [6.06, 4.32, 8.53], [4.05, 1.45, 8.74], [6.06, 3.16, 10.66], [4.05, 8.65, 10.68], [4.04, 4.39, 10.58], [6.07, 7.19, 10.66], [4.04, 5.61, 12.65], [6.06, 0.0, 12.65], [6.06, 4.37, 12.65], [4.04, 1.47, 12.65], [6.06, 3.14, 14.67], [4.04, 0.0, 14.67], [4.04, 4.37, 14.67], [6.06, 7.28, 14.67], [4.04, 5.61, 16.69], [6.06, 0.0, 16.69], [6.06, 4.37, 16.69], [4.04, 1.47, 16.69], [6.05, 3.16, 18.69], [4.03, 8.67, 18.63], [4.04, 4.4, 18.73], [6.05, 7.19, 18.65], [4.06, 5.55, 20.84], [5.9, 8.63, 20.6], [6.0, 4.28, 20.81], [4.02, 1.5, 20.61], [6.06, 2.85, 22.67], [4.17, 0.17, 22.75], [4.04, 4.17, 23.1], [5.94, 7.26, 22.59], [7.11, 5.9, 49.49], [7.09, 8.16, 49.5], [4.11, 1.46, 48.3], [4.11, 3.87, 48.29], [1.21, 2.67, 47.9], [7.04, 2.66, 47.87], [2.14, 0.53, 47.32], [6.14, 4.84, 47.43], [2.14, 4.8, 47.33], [6.14, 0.48, 47.44], [2.92, 7.04, 46.64], [5.34, 7.04, 46.63], [0.09, 8.29, 46.55], [0.09, 5.78, 46.54], [2.88, 1.41, 45.28], [5.39, 3.92, 45.3], [2.88, 3.93, 45.28], [5.38, 1.41, 45.3], [0.07, 5.76, 44.09], [0.07, 8.31, 44.1], [5.32, 7.03, 44.02], [2.91, 7.04, 44.02], [6.14, 4.85, 43.18], [2.09, 0.47, 43.18], [6.14, 0.48, 43.18], [2.1, 4.85, 43.18], [6.95, 2.67, 42.34], [1.28, 2.66, 42.34], [4.12, 3.94, 42.26], [4.12, 1.37, 42.26], [6.88, 5.8, 41.04], [1.35, 8.28, 41.04], [6.9, 8.29, 41.04], [1.33, 5.78, 41.04], [4.12, 1.38, 39.82], [4.12, 3.95, 39.82], [1.28, 2.65, 39.74], [6.95, 2.67, 39.74], [2.1, 0.47, 38.9], [6.14, 4.85, 38.9], [2.09, 4.85, 38.9], [6.14, 0.48, 38.9], [2.91, 7.04, 38.07], [5.32, 7.03, 38.07], [0.07, 8.32, 37.98], [0.07, 5.74, 37.98], [2.83, 1.42, 36.76], [5.4, 3.9, 36.76], [2.86, 3.92, 36.76], [5.37, 1.4, 36.76], [0.07, 5.75, 35.54], [0.07, 8.32, 35.54], [5.32, 7.03, 35.46], [2.91, 7.04, 35.47], [6.14, 4.85, 34.63], [2.09, 0.47, 34.63], [6.14, 0.48, 34.63], [2.1, 4.85, 34.63], [6.95, 2.67, 33.79], [1.28, 2.66, 33.79], [4.12, 3.94, 33.71], [4.12, 1.37, 33.71], [6.88, 5.8, 32.49], [1.35, 8.28, 32.49], [6.9, 8.29, 32.49], [1.33, 5.78, 32.49], [4.12, 1.38, 31.27], [4.12, 3.95, 31.27], [1.28, 2.65, 31.19], [6.95, 2.67, 31.19], [2.1, 0.47, 30.35], [6.14, 4.85, 30.35], [2.09, 4.85, 30.35], [6.14, 0.48, 30.35], [2.91, 7.03, 29.47], [5.32, 7.03, 29.46], [0.07, 8.32, 29.51], [0.07, 5.77, 29.55], [2.86, 1.41, 28.23], [5.38, 3.96, 28.18], [2.87, 3.93, 28.21], [5.37, 1.42, 28.24], [0.05, 5.79, 27.11], [0.01, 8.34, 27.1], [5.29, 7.03, 26.81], [2.89, 7.01, 26.84], [6.18, 4.87, 26.06], [2.06, 0.45, 26.15], [6.06, 0.51, 26.2], [2.03, 4.84, 26.09], [6.99, 2.63, 25.63], [1.17, 2.64, 25.76], [4.09, 4.06, 24.99], [4.08, 1.25, 24.92], [0.75, 8.18, 24.34], [0.17, 5.71, 24.49]], "relaxed_positions_A": [[2.02, 2.94, 6.75], [0.01, 8.45, 7.1], [0.0, 3.96, 6.57], [2.03, 7.38, 6.5], [0.0, 5.52, 8.43], [2.03, 8.58, 8.69], [2.02, 4.32, 8.53], [0.01, 1.45, 8.74], [2.02, 3.16, 10.66], [0.0, 8.65, 10.68], [0.0, 4.39, 10.58], [2.02, 7.19, 10.66], [0.0, 5.61, 12.65], [2.02, 0.0, 12.65], [2.02, 4.37, 12.65], [0.0, 1.47, 12.65], [2.02, 3.14, 14.67], [0.0, 0.0, 14.67], [0.0, 4.37, 14.67], [2.02, 7.28, 14.67], [0.0, 5.61, 16.69], [2.02, 0.0, 16.69], [2.02, 4.37, 16.69], [0.0, 1.47, 16.69], [2.03, 3.15, 18.71], [8.08, 8.63, 18.61], [8.09, 4.38, 18.78], [2.03, 7.19, 18.67], [8.09, 5.46, 20.92], [1.94, 8.71, 20.55], [2.08, 4.27, 20.87], [8.06, 1.44, 20.53], [1.97, 2.8, 22.7], [7.73, 0.03, 22.37], [8.08, 3.79, 22.6], [2.32, 7.51, 22.59], [6.07, 2.94, 6.75], [4.05, 8.45, 7.1], [4.04, 3.96, 6.57], [6.07, 7.38, 6.5], [4.04, 5.52, 8.43], [6.07, 8.58, 8.69], [6.06, 4.32, 8.53], [4.05, 1.45, 8.74], [6.06, 3.16, 10.66], [4.05, 8.65, 10.68], [4.04, 4.39, 10.58], [6.07, 7.19, 10.66], [4.04, 5.61, 12.65], [6.06, 0.0, 12.65], [6.06, 4.37, 12.65], [4.04, 1.47, 12.65], [6.06, 3.14, 14.67], [4.04, 0.0, 14.67], [4.04, 4.37, 14.67], [6.06, 7.28, 14.67], [4.04, 5.61, 16.69], [6.06, 0.0, 16.69], [6.06, 4.37, 16.69], [4.04, 1.47, 16.69], [6.05, 3.14, 18.7], [4.03, 8.68, 18.67], [4.04, 4.39, 18.74], [6.06, 7.21, 18.66], [4.05, 5.54, 20.83], [5.85, 8.62, 20.66], [6.0, 4.28, 20.82], [4.02, 1.49, 20.65], [6.06, 2.89, 22.69], [4.32, 0.13, 22.96], [4.01, 4.17, 23.1], [5.99, 7.19, 22.61], [7.12, 5.98, 49.56], [7.09, 8.24, 49.56], [4.11, 1.54, 48.37], [4.12, 3.95, 48.35], [1.21, 2.75, 47.96], [7.04, 2.74, 47.94], [2.14, 0.61, 47.39], [6.15, 4.92, 47.5], [2.14, 4.88, 47.39], [6.14, 0.56, 47.5], [2.93, 7.12, 46.7], [5.34, 7.12, 46.7], [0.1, 8.37, 46.61], [0.1, 5.86, 46.61], [2.88, 1.49, 45.35], [5.39, 4.0, 45.36], [2.88, 4.01, 45.35], [5.39, 1.49, 45.36], [0.08, 5.84, 44.16], [0.07, 8.39, 44.16], [5.32, 7.11, 44.08], [2.91, 7.12, 44.08], [6.14, 4.93, 43.25], [2.1, 0.56, 43.24], [6.14, 0.56, 43.25], [2.1, 4.93, 43.24], [6.96, 2.75, 42.41], [1.28, 2.74, 42.41], [4.12, 4.02, 42.33], [4.12, 1.45, 42.33], [6.88, 5.88, 41.11], [1.36, 8.36, 41.11], [6.91, 8.37, 41.11], [1.33, 5.86, 41.11], [4.12, 1.46, 39.88], [4.12, 4.03, 39.89], [1.28, 2.73, 39.81], [6.96, 2.75, 39.81], [2.1, 0.55, 38.97], [6.14, 4.93, 38.97], [2.1, 4.93, 38.97], [6.14, 0.56, 38.97], [2.91, 7.12, 38.13], [5.33, 7.11, 38.13], [0.08, 8.4, 38.05], [0.08, 5.83, 38.05], [2.84, 1.5, 36.83], [5.4, 3.98, 36.83], [2.87, 4.0, 36.83], [5.37, 1.48, 36.83], [0.08, 5.83, 35.61], [0.08, 8.4, 35.61], [5.32, 7.11, 35.53], [2.91, 7.12, 35.53], [6.14, 4.93, 34.69], [2.1, 0.56, 34.69], [6.14, 0.56, 34.7], [2.1, 4.93, 34.69], [6.96, 2.75, 33.86], [1.28, 2.74, 33.86], [4.12, 4.02, 33.78], [4.12, 1.45, 33.78], [6.88, 5.88, 32.56], [1.36, 8.36, 32.56], [6.91, 8.37, 32.56], [1.33, 5.86, 32.56], [4.12, 1.46, 31.33], [4.12, 4.03, 31.34], [1.28, 2.73, 31.26], [6.96, 2.75, 31.26], [2.1, 0.55, 30.42], [6.14, 4.93, 30.42], [2.1, 4.93, 30.42], [6.14, 0.56, 30.42], [2.91, 7.11, 29.55], [5.32, 7.12, 29.54], [0.08, 8.39, 29.54], [0.07, 5.85, 29.55], [2.86, 1.49, 28.3], [5.38, 4.04, 28.24], [2.88, 4.01, 28.28], [5.37, 1.51, 28.3], [0.06, 5.88, 27.11], [0.02, 8.41, 27.13], [5.3, 7.13, 26.89], [2.89, 7.11, 26.91], [6.17, 4.97, 26.11], [2.06, 0.56, 26.19], [6.06, 0.6, 26.24], [2.05, 4.94, 26.15], [7.01, 2.74, 25.76], [1.17, 2.74, 25.89], [4.09, 4.19, 25.0], [4.09, 1.35, 25.01], [0.79, 8.29, 24.34], [0.21, 5.83, 24.48]], "largest_force_eV_per_A": 0.028}, "notes_on_the_results": {"warnings": ["Alone, the slab of IrAs₃ has states deep in its gap, as a face that isn't fully reconstructed does. Its bare levels, the dipole and the work may therefore be far from a real surface's, and so may the line-up where the crystals hardly bond.", "The joined cell has next to no gap in r²SCAN, so the offsets depend on how the states there are filled.", "The joined cell has rearranged, moving an atom of As in IrAs₃ by 1.2 Å, and another search could end elsewhere.", "Alone, the slab of IrAs₃ has rearranged, moving an atom of As by 1.4 Å. Its bare levels are that slab's, and the work is measured against it."]}, "run_times": ["structure search with the learned potential PET-MAD and D3 (168 atoms): 354 s on 16 vCPUs (AMD EPYC).", "r²SCAN+rVV10 potentials and edges of a bulk crystal in our DFT code, 2 runs (8 to 16 atoms): 5 to 7 s each on 16 vCPUs (AMD EPYC).", "HSE06 band edges of a bulk crystal in our DFT code, 2 runs (8 to 16 atoms): 14 to 31 s each on 16 vCPUs (AMD EPYC, Intel Xeon).", "r²SCAN+rVV10 relaxation of a slab in our DFT code, 3 runs (72 to 168 atoms): 112 to 1,888 s each on 16 vCPUs (Intel Xeon).", "r²SCAN+rVV10 single point of a slab in our DFT code (168 atoms): 371 s on 60 vCPUs (Intel Xeon).", "r²SCAN+rVV10 single point of a slab in our DFT code, 2 runs (72 to 96 atoms): 122 to 374 s each on 16 vCPUs (Intel Xeon)."]}